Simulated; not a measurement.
{"formula": "BaY2MnS5", "space_group": "I4/mcm", "property": "orbital make-up of the electronic states", "method": {"name": "r²SCAN, with Löwdin's projections of the states", "program": "our DFT code", "known_error": "In our tests on 61 crystals, our DFT code and VASP agreed within 0.05 eV on a centre and 1 point on a share nine times in ten, but another choice of orbitals often changes a share by 10 to 60% of itself, and typically moves a centre by 0.1 eV, or by 0.3 for an early metal's d and 0.7 for a metal's p."}, "notes": ["Our DFT code projects the states on free atoms' orbitals, made orthogonal by Löwdin's method, and our own script averages over energy, so counts and shares are approximate.", "A shell's centre is the mean energy of the middle 80% of its filled states, over all its element's atoms, and its marks are the means around their 10% and 90% points. Its count includes its share of the bonds, so a formally empty shell has one too.", "Energies are from the valence-band top, and states are counted down to −12 eV, or −17 for Ba 5p, Y 4d and S 3p. A shell may have gaps between its marks, so its centre is a mean and needn't be a level. Weight in a distant band can pull a mark far out, and the centre too.", "The shares of the highest filled and the lowest empty state are means over any states that are degenerate with them. Those within 0.3 eV can differ, since a flatter band nearby can outweigh that state.", "The rest of the states lies in shells that aren't named, such as most elements' outer s, or in no orbital, as between the atoms. Most metals' empty p shells aren't projected on, so their neighbours' counts and shares take in part of that weight.", "The empty d shell of Ba is projected on for the shares, and not for the counts.", "The d shells of Ba and Y are wide enough to take in part of the neighbours' states, so their weight in the filled states can be too high.", "These states are calculated without spin–orbit coupling, which would split Ba 5p.", "The remaining notes are on the crystal's structure and ground state.", "r²SCAN can choose the wrong magnetic order, or give one to a crystal that really has none."], "caution": "The crystal's structure or ground state is in some doubt; see the notes after the results.", "values": {"filled_shells": {"Ba 5p": {"electrons_per_atom": 6.0, "centre_eV": -12.55, "lower_mark_eV": -13.2, "upper_mark_eV": -11.8}, "Y 4d": {"electrons_per_atom": 1.8, "centre_eV": null, "lower_mark_eV": null, "upper_mark_eV": -1.1}, "Mn 3d": {"electrons_per_atom": 5.4, "centre_eV": -2.59, "lower_mark_eV": -4.2, "upper_mark_eV": -0.5}, "S 3p": {"electrons_per_atom": 5.0, "centre_eV": -2.54, "lower_mark_eV": -4.3, "upper_mark_eV": -0.7}}, "shares_within_0.3_eV_of_the_valence_band_top_percent": {"S 3p": 65, "Mn 3d": 24, "Y 4d": 5, "Ba 5d": 2, "the rest": 4}, "shares_within_0.3_eV_of_the_conduction_band_bottom_percent": {"Y 4d": 78, "Ba 5d": 6, "S 3p": 4, "Mn 3d": 4, "the rest": 9}, "shares_of_the_highest_filled_state_percent": {"S 3p": 98, "the rest": 2}, "shares_of_the_lowest_empty_state_percent": {"Y 4d": 77, "Ba 5d": 7, "Mn 3d": 5, "S 3p": 1, "the rest": 10}}, "structure": {"cell": {"a": 7.721, "c": 13.65}, "sites": [["Ba", "4a", 0, 0, 0.25], ["Y", "8h", 0.1621, 0.6621, 0], ["Mn", "4b", 0, 0.5, 0.25], ["S", "4c", 0, 0, 0], ["S", "16l", 0.1508, 0.6508, 0.3706]], "relaxed_in": "r²SCAN", "starting_structure": "a guess, made by putting other elements into another crystal's structure, and relaxing or resizing it with learned potentials"}, "ground_state": {"method": "r²SCAN", "program": "our DFT code", "energy_above_hull_meV_per_atom": 78, "magnetic_order": "antiferromagnetic"}, "notes_on_the_results": {"notes": ["Part of Y 4d lies far down, among the s bands, which pull its lower mark down to −12.1 eV, and can pull its centre too, which comes out at −3.86 eV, so neither is given as a value.", "The highest energy at which Ba 5p holds most of the states is −12.64 eV, with no empty range between that and the next filled states.", "The remaining notes are on the crystal's structure and ground state.", "Without a U, the gap in r²SCAN of a compound with moments on an open d shell can be several times too narrow."]}, "run_times": {"this_property": ["Our DFT code, r²SCAN single point with density of states, 2 runs (18 atoms, 4×4×4 k-mesh, 9×9×9 k-mesh for the density of states, spin-polarised): 1.7 to 2.5 min each on 16 vCPUs (AMD EPYC).", "Of these, the runs added for the analysis of the shells (methods run: r²SCAN) used 39 vCPU-minutes.", "Of these, the runs added for the analysis of the band edges (methods run: r²SCAN) used 27 vCPU-minutes.", "A calculation may also rest on runs that weren't added for it."]}}